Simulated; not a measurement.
{"film": "amorphous In–Zn oxide (In:Zn = 1:5)", "defect": "one H in an oxygen vacancy", "series": "Single H atoms in oxygen vacancies in amorphous In–Zn oxide (In:Zn = 1:5), from site to site", "method": "Plane-wave PAW DFT in our DFT code, at the one k-point (¼, ¼, ¼) and at the film's own fixed lattice. r²SCAN found the structures, with the middle of a smooth cutoff at 330 eV in the searches and then at 540 eV. HSE06, DD-PBE0 and HISS are single points at those structures, at 510 eV. DD-PBE0 has 1/ε∞ = 0.253 of exact exchange, by the film's calculated ε∞, and HISS is a double range-separated hybrid. An even number of electrons was relaxed without spin, and then tested for a lower magnetic state in r²SCAN, but in the hybrids only at saddles with a narrow gap. \"HSE06, relaxed\" is no single point, but has each structure converged again in HSE06. At each charge DFT relaxed starting structures about the site, and for a full shell that stayed there a learned potential proposed more. The lowest form at the site was taken, which needn't be the lowest in the cell. Where hops were searched, it then settled, step by step, into any lower minimum that it reaches with its electrons kept, either over less than 0.2 eV or, if that minimum is no hop away, by a way no higher than its lowest hop. Values are for the settled form unless they say otherwise. Only forms with the H on metal were searched, and a hydroxyl beside trapped electrons may lie lower. Further electrons count as the defect's if a metal within 4.2 Å of the H has a good share of them, so their trap may be a new bond beside it. Some starts at −1 moved metals or an O by 1 to 3 Å to make room for one, and how fast such a form arises is unknown. The learned potential followed up only the first round of those starts, and only where that gave a new or lower form. A hop moves an O or H by over 1.5 Å to another site, or changes what an H is bonded to. It keeps any trapped electrons at every minimum and saddle on its way, and in r²SCAN has a barrier back of at least 0.15 eV. Its barrier is r²SCAN's highest saddle over the start, with no zero-point energy or correction for images. Where it has several, those within 0.1 eV of that one were tested too, and some lower ones, as where its prefactor is large. Its rate adds the waiting time over any of them that lengthens the wait by a quarter or more in some method. An untested one may still be the slowest. A rate is along that one way, and counts no time in any minimum but the start. A hop's end may fall further. A single hop may be undone, so these aren't the activation energies of diffusion. Climbing-image nudged elastic bands (NEBs) ran towards the likeliest neighbouring minima. A saddle was sought at each hump, and any that converged was relaxed down both sides, until saddles, or NEBs with no hump, joined the two ends, or a few rounds had run. The lowest hops found are given, with each sort of end in turn. Rates are from harmonic transition-state theory with quantum modes and no thermal expansion, times Skodje and Truhlar's tunnelling factor for a parabolic barrier. A prefactor is one saddle's rate divided by exp(−barrier/kT), so it includes the zero-point energy, which the barrier leaves out. Every method's rate has r²SCAN's prefactor, in which any other mode within 15 cm⁻¹ of zero counts as 15. The modes are the whole cell's, at the lower cutoff. Structures and charges are r²SCAN's. In, Ga and Zn count as bonded to O within 2.65, 2.35 and 2.5 Å, and to H within 2.45, 2.2 and 2.25. A bond to O is broken or made if it passes that by 0.15 Å on both sides. Coordinates are in Å from the O, the vacant site, the H or the middle of two H.", "film's_making": "The film is modelled by 6 cubic, periodic and stoichiometric cells of 150 atoms, with no surface and no hydrogen of their own. A learned potential cooled each from a melt, at 30 K/ps from 1,900 to 700 K, at no pressure. Most compositions were cooled more slowly, but those like this one then tend to crystallise. 2 more of this film's cells were dropped for beginning to crystallise. r²SCAN relaxed the cells to zero pressure, though a cube keeps a shear stress of about 1 GPa, and aged them: it put a vacancy (neutral, and +2) or a proton at each O, or a hydride beside each metal atom, relaxed, undid that and relaxed again, and kept any form that was over 0.04 eV lower with no O–O or metal–metal bond. A wider search can still find lower ones. A sputtered or ALD film isn't made so, and its structure may differ.", "known_errors": "At 34 sites r²SCAN's search was repeated with twice the effort and another seed. Of their 50 lowest barriers, 37 stayed within 0.05 eV. The rest moved by a median of 24%, and three several-fold, mostly as the defect began in another form. At the full cutoff and with opposite finite differences, 12 hops' r²SCAN prefactors moved by 0.08 of a decade (root mean square; 20%), but the harmonic approximation itself wasn't tested. Converged again in cells eight times as large, in r²SCAN at the lower cutoff, 61 barriers moved by 0.10 eV (root mean square; 12% of their mean), and most where the defect rearranges the film widely. Nine more had saddles whose filled level lay over r²SCAN's conduction edge or within 0.3 eV of it, and at least four of those ionised. Even with their electrons kept at the defect, the nine fell by 25% on average (17% in HSE06 at those structures), and two by over 75%. At the same structures, 31 r²SCAN barriers differed in VASP by 0.05 eV (root mean square; 6%). Against the RPA at the same structures, 36 barriers of defects with H were on average 12% lower in r²SCAN, and 7 to 8% in HSE06 and DD-PBE0, while HISS's scattered by 12%. For 24 of bare vacancies, the root mean square difference was 5% in HSE06 and DD-PBE0, 10% in r²SCAN and 14% in HISS.", "lab_check": "We found no measured barrier or rate that is known to be this defect's, so these values are unchecked. Models of films' anneals and transistors' drift that were built on like calculations have missed their tests against measurements.", "cell": {"atoms": "In12 Zn60 O78", "side_Å": 12.24, "film's_density_g/cm³": 5.92}, "site": "cell 3, site 78 (InZn3), an O that was chosen at random, apart from its cell's others", "charges": [{"charge": "+1", "start": {"vacant_O_site_in_the_perfect_film": {"its_metals_(and_how_many_O_each_has)": "Zn at 1.98 Å (4 O), Zn at 2.01 Å (4 O), Zn at 2.01 Å (4 O), In at 2.17 Å (5 O)", "Bader_charge_e": -1.27, "electron's_potential_energy_over_the_mean_at_O_eV": -0.67}, "hydrogen_is": "H on metal", "hydrogen": [{"nearest_O_Å": 3.011, "its_metals": "Zn at 1.80 Å (3 O), In at 1.91 Å (4 O)", "Bader_charge_e": -0.45}]}, "search": "76 relaxations at neighbouring places, 77 NEBs and 87 saddles", "hops": [{"hop": "from H on metal to a hydroxyl", "saddles_on_the_way": 1, "H_moves_Å": [3.68], "film's_change": {"furthest_move": "Zn by 0.52 Å", "move_over_0.5_Å": "1 Zn", "bonds_broken": "2 Zn–O", "bonds_made": "1 Zn–O"}, "saddle": {"its_unstable_mode_moves_most": "H", "hydrogen": [{"nearest_O_Å": 1.451, "its_metals": "Zn at 1.77 Å (3 O), In at 1.92 Å (3 O)", "Bader_charge_e": -0.06}], "atoms_within_3.5_Å_of_the_moving_H_xyz": "H 0.00 0.00 0.00; O 0.64 1.26 0.31; Zn -1.51 0.93 -0.13; In 0.20 -1.54 -1.14; In 2.40 -0.02 0.74; O 2.24 -0.86 -1.24; O -1.20 1.66 -1.84; O 1.59 -2.15 1.22; Zn 0.14 2.41 1.81; Zn 0.63 2.48 -1.63; O -2.44 1.24 1.45; O 0.22 -0.96 -3.23; O -0.98 -1.32 3.04; Zn -2.12 -2.11 1.74", "imaginary_wavenumber_cm⁻¹": 1140}, "end": {"hydrogen_is": "a hydroxyl", "hydrogen": [{"nearest_O_Å": 0.972, "next_O_Å": 2.16, "between_those_O_Å": 3.09, "nearest_O's_metals": "Zn at 2.00 Å (4 O), Zn at 2.16 Å (3 O), In at 2.23 Å (6 O)", "Bader_charge_e": 0.54}], "trapped_electrons": {"in_a_bond_whose_level_is_mixed_with_r²SCAN's_highest_valence_state,_or_lies_under_it": "In with 3 O (and gains 0.64 e), Zn with 3 O (and gains 0.42 e)", "closest_of_those_metals": "In–Zn at 2.66 Å, against 3.26 in the perfect film"}}, "end_over_the_start_eV": {"r²SCAN": 0.0, "HSE06": -0.07, "DD-PBE0": -0.07, "HISS": 0.02, "HSE06, relaxed": -0.07}, "barrier_eV": {"r²SCAN": 1.4, "HSE06": 1.46, "DD-PBE0": 1.47, "HISS": 1.64, "HSE06, relaxed": 1.46}, "barrier's_range_across_methods": {"eV": 0.25, "percent_of_their_mean": 17}, "zero-point_change_eV": -0.03, "rates": {"100 °C": {"prefactor_THz": 34.0, "log10_of_the_rate_per_second": {"r²SCAN": -5.3, "HSE06": -6.1, "DD-PBE0": -6.3, "HISS": -8.6, "HSE06, relaxed": -6.2}, "range_in_decades": 3.3, "H's_rate_over_D's": 2.4}, "250 °C": {"prefactor_THz": 19.0, "log10_of_the_rate_per_second": {"r²SCAN": -0.2, "HSE06": -0.8, "DD-PBE0": -0.9, "HISS": -2.5, "HSE06, relaxed": -0.8}, "range_in_decades": 2.4, "H's_rate_over_D's": 1.8}, "400 °C": {"prefactor_THz": 15.0, "log10_of_the_rate_per_second": {"r²SCAN": 2.7, "HSE06": 2.3, "DD-PBE0": 2.2, "HISS": 0.9, "HSE06, relaxed": 2.3}, "range_in_decades": 1.8, "H's_rate_over_D's": 1.6}}}, {"hop": "from H on metal to a hydroxyl", "saddles_on_the_way": 3, "H_moves_Å": [2.27], "film's_change": {"furthest_move": "Zn by 0.79 Å", "move_over_0.5_Å": "3 Zn and 2 O", "bonds_broken": "1 In–O and 4 Zn–O", "bonds_made": "3 Zn–O"}, "saddle": {"its_unstable_mode_moves_most": "H", "hydrogen": [{"nearest_O_Å": 1.47, "its_metals": "Zn at 1.88 Å (3 O), Zn at 1.90 Å (3 O), In at 2.13 Å (4 O)", "Bader_charge_e": -0.11}], "atoms_within_3.5_Å_of_the_moving_H_xyz": "H 0.00 0.00 0.00; O 1.33 -0.47 0.41; Zn -0.82 1.53 -0.73; Zn -1.56 -0.72 0.81; In 1.00 -0.69 -1.75; O -0.62 -0.31 2.46; O 1.01 2.50 -0.44; In 2.61 1.28 0.10; O -1.06 -2.69 0.69; O -1.77 2.40 0.80; In 1.68 -0.59 2.57; O 2.89 0.22 -1.79; Zn 0.39 -3.39 -0.33; O 0.76 -2.65 -2.06", "imaginary_wavenumber_cm⁻¹": 1320}, "end": {"hydrogen_is": "a hydroxyl", "hydrogen": [{"nearest_O_Å": 0.981, "next_O_Å": 1.82, "between_those_O_Å": 2.72, "nearest_O's_metals": "In at 2.18 Å (5 O), In at 2.28 Å (5 O), In at 2.51 Å (4 O)", "Bader_charge_e": 0.58}], "trapped_electrons": {"of_the_highest_filled_level": "In with 4 O has 12% (and gains 0.60 e), Zn with 3 O has 11% (and gains 0.41 e), Zn with 3 O has 6% (and gains 0.19 e)", "closest_of_those_metals": "In–Zn at 2.66 Å, against 3.26 in the perfect film"}}, "end_over_the_start_eV": {"r²SCAN": -0.04, "HSE06": -0.17, "DD-PBE0": -0.16, "HISS": -0.09, "HSE06, relaxed": -0.17}, "barrier_eV": {"r²SCAN": 1.42, "HSE06": 1.48, "DD-PBE0": 1.49, "HISS": 1.69, "HSE06, relaxed": 1.48}, "barrier's_range_across_methods": {"eV": 0.27, "percent_of_their_mean": 18}, "zero-point_change_eV": -0.03, "rates": {"100 °C": {"prefactor_THz": 53.0, "log10_of_the_rate_per_second": {"r²SCAN": -5.5, "HSE06": -6.3, "DD-PBE0": -6.5, "HISS": -9.1, "HSE06, relaxed": -6.2}, "range_in_decades": 3.6, "H's_rate_over_D's": 3.8}, "250 °C": {"prefactor_THz": 20.0, "log10_of_the_rate_per_second": {"r²SCAN": -0.4, "HSE06": -1.0, "DD-PBE0": -1.1, "HISS": -3.0, "HSE06, relaxed": -0.9}, "range_in_decades": 2.6, "H's_rate_over_D's": 2.1}, "400 °C": {"prefactor_THz": 15.0, "log10_of_the_rate_per_second": {"r²SCAN": 2.5, "HSE06": 2.1, "DD-PBE0": 2.0, "HISS": 0.5, "HSE06, relaxed": 2.1}, "range_in_decades": 2.0, "H's_rate_over_D's": 1.7}}}, {"hop": "from H on metal to a hydroxyl", "saddles_on_the_way": 3, "H_moves_Å": [2.38], "film's_change": {"furthest_move": "Zn by 0.93 Å", "move_over_0.5_Å": "4 Zn and 2 O", "bonds_broken": "2 In–O and 3 Zn–O", "bonds_made": "3 Zn–O"}, "saddle": {"its_unstable_mode_moves_most": "H", "hydrogen": [{"nearest_O_Å": 1.513, "its_metals": "Zn at 1.84 Å (3 O), Zn at 2.14 Å (3 O), In at 2.18 Å (4 O)", "Bader_charge_e": -0.07}], "atoms_within_3.5_Å_of_the_moving_H_xyz": "H 0.00 0.00 0.00; O -0.12 -0.16 1.50; Zn -0.50 1.46 -1.00; Zn -1.59 -1.16 0.85; In 1.13 -0.71 -1.72; O 2.41 -0.96 0.24; O -1.55 2.27 0.46; O 1.33 2.37 -0.62; O -0.94 -2.95 0.42; In 1.94 -0.74 2.35; In -1.08 1.57 2.49; In 2.93 1.13 -0.08; Zn 0.42 3.30 0.81", "imaginary_wavenumber_cm⁻¹": 1211}, "end": {"hydrogen_is": "a hydroxyl", "hydrogen": [{"nearest_O_Å": 0.969, "next_O_Å": 2.52, "between_those_O_Å": 2.91, "nearest_O's_metals": "Zn at 2.05 Å (3 O), In at 2.26 Å (6 O), In at 2.39 Å (6 O)", "Bader_charge_e": 0.55}], "trapped_electrons": {"of_the_highest_filled_level": "Zn with 3 O has 10% (and gains 0.40 e), In with 4 O has 9% (and gains 0.49 e), Zn with 3 O has 8% (and gains 0.30 e)", "closest_of_those_metals": "Zn–Zn at 2.69 Å, against 3.09 in the perfect film"}}, "end_over_the_start_eV": {"r²SCAN": 0.3, "HSE06": 0.23, "DD-PBE0": 0.24, "HISS": 0.43, "HSE06, relaxed": 0.22}, "barrier_eV": {"r²SCAN": 1.57, "HSE06": 1.61, "DD-PBE0": 1.62, "HISS": 1.83, "HSE06, relaxed": 1.6}, "barrier's_range_across_methods": {"eV": 0.26, "percent_of_their_mean": 16}, "zero-point_change_eV": -0.04, "rates": {"100 °C": {"prefactor_THz": 91.0, "log10_of_the_rate_per_second": {"r²SCAN": -7.2, "HSE06": -7.8, "DD-PBE0": -8.0, "HISS": -10.8, "HSE06, relaxed": -7.7}, "range_in_decades": 3.6, "H's_rate_over_D's": 3.1}, "250 °C": {"prefactor_THz": 40.0, "log10_of_the_rate_per_second": {"r²SCAN": -1.5, "HSE06": -1.9, "DD-PBE0": -2.0, "HISS": -4.1, "HSE06, relaxed": -1.8}, "range_in_decades": 2.6, "H's_rate_over_D's": 2.0}, "400 °C": {"prefactor_THz": 30.0, "log10_of_the_rate_per_second": {"r²SCAN": 1.7, "HSE06": 1.4, "DD-PBE0": 1.3, "HISS": -0.3, "HSE06, relaxed": 1.5}, "range_in_decades": 2.0, "H's_rate_over_D's": 1.7}}}]}], "note_on_the_runs": "A run of rough relaxations has up to four, with the time of all and the steps of the longest.", "run_times": ["rough r²SCAN relaxations of a search, in our DFT code, 35 runs (150 atoms): 301 to 1,510 s each on 4 vCPUs (AMD EPYC, Intel Xeon).", "rough r²SCAN bands, with their saddles and descents, in our DFT code, 34 runs (150 atoms): 125 to 3,095 s each on 8 vCPUs (AMD EPYC, Intel Xeon).", "rough r²SCAN bands, with their saddles and descents, in our DFT code, 43 runs (150 atoms): 141 to 4,534 s each on 4 vCPUs (AMD EPYC, Intel Xeon).", "r²SCAN saddle search and single point, in our DFT code, 3 runs (150 atoms): 199 to 234 s each on 8 vCPUs (AMD EPYC, Intel Xeon).", "single points in HSE06, DD-PBE0, HISS, with the search for lower states, in our DFT code, 6 runs (150 atoms): 39 to 48 s each on one H100.", "HSE06 saddle search and single point, in our DFT code, 3 runs (150 atoms): 25 to 36 s each on one H100.", "r²SCAN relaxation and single point, in our DFT code, 3 runs (150 atoms): 154 to 193 s each on 8 vCPUs (AMD EPYC, Intel Xeon).", "HSE06 relaxation and single point, in our DFT code, 3 runs (150 atoms): 25 to 33 s each on one H100.", "the whole cell's rough r²SCAN force constants, by finite differences, in our DFT code, 4 runs (150 atoms): 143 to 191 s each on one H100."]}